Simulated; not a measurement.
{"material": "P-3m1 MgBe₂N₂(0001) on P-3m1 GeSb₄Te₇(0001)", "family": "junctions of semiconductors and insulators", "design": {"substrate": "GeSb4Te7", "film": "MgBe2N2", "fit": 1}, "method": "Our DFT code. r²SCAN+rVV10 with PAW at 480 eV and a dipole correction, on two stoichiometric slabs that meet at one interface, in vacuum. A metal's slab is about 12 Å thick, and another's about 18 to 22 Å, or less in the densest crystals. The learned potential PET-MAD, with D3, thins the strained film, relaxes each slab's far face, and searches the placings of a few stored endings. It moves a magnetic metal, and some other magnets, only as a whole, and those thin as a usual metal does. For up to three pairs of endings, DFT then relaxes up to 6 Å on each side of the interface, with the rest of the film rigid, and the same atoms of each slab alone. The values are those of the pair with the highest work of separation less the cost of its two cuts, which is the potential's less what the bare slabs gain in DFT. Band edges are the unstrained bulk crystals' in HSE06, plus spin–orbit shifts from r²SCAN in VASP where an element is as heavy as Cu (in a magnet, only with Se, Br, Te or I). They are lined up by the atoms' potentials in each slab's middle, and followed to the interface along any field there. Where a metal's carriers enter r²SCAN's own bands, they are read just behind the relaxed atoms. The crystals were relaxed once beforehand in VASP's r²SCAN+rVV10, and PET-MAD ranked their faces.", "check_against_measurements": {"summary": "The valence offsets were compared with published measurements on 103 pairs, whatever face was measured, and the conduction offsets on 40, many of them derived from measured gaps. They were 0.91 and 0.93 eV off (root mean square). Half of the valence offsets were within 0.38 eV, but 19 missed by over 1 eV, and the worst by 3.9 eV. Sorted afterwards, those with a face that is said to be made neutral by a partly filled plane, or with a warning of a field, did no better than predicting no change, and those with a gap of over 6 eV were about 1.2 eV off. The work and the dipole are unchecked. About a fifth of the library was added after this comparison: most of its magnets, ordered alloys and semimetals, every crystal of over 24 atoms, and those with Pr, Nd or a noble gas.", "properties": {"valence offset": {"bar": "missed, with a mean error in a change of 0.92 eV, against a bar of 0.35 and 1.76 for predicting no change", "least_change_taken_as_resolved": "0.95 eV"}, "conduction offset": {"bar": "missed, with a mean error in a change of 0.70 eV, against a bar of 0.35 and 1.42 for predicting no change", "least_change_taken_as_resolved": "0.95 eV"}}}, "no_result": "The band edges of bulk GeSb₄Te₇ couldn't be calculated, so no DFT was run on the interface. The electrons did not reach self-consistency.", "run_times": ["r²SCAN+rVV10 potentials and edges of a bulk crystal in our DFT code, 2 runs (5 to 12 atoms): 4 to 17 s each on 16 vCPUs (AMD EPYC).", "HSE06 band edges of a bulk crystal in our DFT code, 2 runs (5 to 12 atoms): 5 to 36 s each on 16 vCPUs (AMD EPYC).", "a step, with no result: 393 s on 16 vCPUs (AMD EPYC).", "structure search with the learned potential PET-MAD and D3 (228 atoms): 549 s on 16 vCPUs (AMD EPYC)."]}